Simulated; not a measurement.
{"reaction": "Pt(CH3)2(cod) + N2H4 → Pt(CH3)2(NH2)2(cod)", "what": "Oxidative addition in the gas: the metal inserts into the N–NH2 bond of N2H4.", "abbreviations": {"cod": "1,5-cyclooctadiene, C8H12"}, "about": "One reaction of two uncharged molecules in the gas. The first is a precursor for atomic layer or chemical vapour deposition, a fragment of one or the product of its earlier exchanges, and the other a co-reactant, etchant, by-product or radical that it may meet. Such reactions run where doses overlap, and are only analogues of those on a surface. The reaction was listed by rule, so the same pair may react faster in another way, and its molecules may never have been made. Each is taken as a monomer, though some, such as BH3 and many of Al's, dimerise. Formulas show which atoms are joined, and no multiple bonds.", "method": {"program": "PySCF 2.15.1, in Gaussian basis sets with density fitting. Elements beyond Kr have scalar-relativistic core potentials, and lighter ones no relativity.", "search": "The learned potential OrbMol-v2 searched each molecule's shapes, conformers and spins. It sought the path from random guesses with the bonds half made, and by drawing the free molecules together, and followed each saddle down on both sides. Isomers of one complex are taken to interconvert freely.", "structures": "The lowest few forms of each molecule and the lowest path's saddles were relaxed in ωB97X-D3(BJ), in def2-TZVP with def2-SVP on C and H. So were that path's intermediates, and the reactants' complex and the deepest one where the potential binds them by over 34 kJ/mol, in one whole spin. That functional also gave the harmonic vibrations (by finite differences), the dipoles, the Mayer bond orders and the Hirshfeld charges, whose free atoms are spherical, spin-restricted Hartree–Fock ones.", "energies": "Single points on those structures in def2-TZVPD, with no counterpoise correction. ωB97M-V is the main method, and each molecule has the spin that is lowest in it. Open shells are unrestricted, and so is a singlet saddle, pair's complex or molecule with a partly filled d shell, where ωB97X-D3(BJ) finds that lower. Those states were tested for stability only in that functional, from which the others start. The d⁰ molecules of Cr, Ru and Os were tested too, unless a doubt says otherwise, but are taken as open shells only where all four functionals prefer that by 8 kJ/mol or more, since exact exchange favours it. Other singlet molecules are restricted and untested. r²SCAN has no exact exchange, and usually puts barriers too low. Spin–orbit coupling is left out, but for the levels of free O, OH and halogen atoms, which are from separate first-order PBE0 runs in our DFT code.", "thermal_terms": "Ideal gases at 1 bar, of rigid rotors with unscaled harmonic vibrations, each in one conformer. The entropy of modes under about 100 cm⁻¹ is damped by Grimme's formula. All the methods share these terms.", "rates": "Transition-state theory from the free reactants over each saddle, with Eckart's tunnelling. That is in series with their meeting, as hard spheres 5 Å across, and with the products' parting, by detailed balance with such a meeting (or for a single product, with its falling apart at kT/h). They're forward rates, in the limit of high pressure, with any complex in a steady state. An error of 10 kJ/mol changes one eightfold at 300 °C. The shared entropies' error can be tenfold too, and isn't in the spread."}, "known_errors": ["Against measurements on small molecules, ωB97M-V missed three of our five marks. Its reaction enthalpies are off by 7 kJ/mol on average (8%) in 27 cases with no transition metal, which passed, and by 20 (24%) in 14 with one, which missed. Its 16 rates of abstraction are off threefold on average, which passed. Its 12 other rates are off twentyfold, and their changes between like cases by 106%, which missed. The worst are its only two of transition metals: Ti(NMe2)4 with NH3 is ten million times too slow, for no known reason, and Fe(CO)4 with H2, which changes spin, 20,000 times too fast. Its 20 activation energies are off by 7 kJ/mol (42%), which missed. In that order CCSD(T), which lacks that Ti case, is off by 6%, 16%, elevenfold, eightfold and 21%. Four more cases have no calculated rate. Nearly all the rates are of silanes and germanes, and none is of Mo, W, Ru, Rh or Ir, nor of an exchange between centres, a silylation, an addition to an oxo or a transfer of O.", "In 47 random cases with a rate, most of them small, a separate search from other random starts gave one over ten times higher in 1 (2%), by 300,000 times, and over ten times lower in 2.", "DFT refines only the potential's lowest saddle for a stage, unless that fails. "], "molecules": {"Pt(CH3)2(cod)": {"spin": "singlet", "charges_e": ["Pt +0.36"], "dipole_D": 3.82, "symmetry_number": 2}, "N2H4": {"spin": "singlet", "reacting_bonds": ["N–N 1.42 Å, order 1.08"], "charges_e": ["N -0.23"], "dipole_D": 2.04, "symmetry_number": 2}, "Pt(CH3)2(NH2)2(cod)": {"spin": "singlet", "reacting_bonds": ["Pt–N 2.09 Å, order 0.92"], "charges_e": ["Pt +0.56"], "dipole_D": 1.61, "symmetry_number": 2}}, "the_parted_bond_in_the_product": "N–N 4.17 Å, order 0.12", "reaction_enthalpy_at_298_K_kJ_mol": {"ωB97M-V": 29.1, "PW6B95-D3(BJ)": 34.2, "PBE0-D3(BJ)": 43.9, "r²SCAN-D4": 16.5, "range": "27.4 kJ/mol, 89% of their mean size", "signs": "agree"}, "of_which_zero_point_kJ_mol": 1.5, "reaction_entropy_at_298_K_J_mol_K": -163.1, "ωB97M-V_reaction_free_energy_at_1_bar_kJ_mol": {"100 °C": 90.3, "200 °C": 106.8, "300 °C": 123.0, "400 °C": 139.0}, "paths": [{"whole_spin": "singlet", "tries": 240, "path": "The lowest found. A lower one may exist.", "stages": [{"saddle_between": "the reactants' complex and the product, by descents on the potential, whose saddle is like this one", "imaginary_mode_cm-1": "862i", "enthalpy_over_the_free_reactants_at_298_K_kJ_mol": {"ωB97M-V": 270.5, "PW6B95-D3(BJ)": 259.4, "PBE0-D3(BJ)": 263.0, "r²SCAN-D4": 228.2, "range": "42.3 kJ/mol, 17% of their mean size", "signs": "agree"}, "of_which_zero_point_kJ_mol": -5.7, "entropy_at_298_K_J_mol_K": -159.0, "parting": ["N–N 2.00 Å, order 0.57"], "forming": ["Pt–N 2.09 Å, order 0.55", "Pt–N 2.24 Å, order 0.47"], "charge_on_the_first_reactants_atoms_e": 0.02, "spin_on_them": 0.39, "structure_Å": "Pt 0.00 0.00 0.00; C 1.92 0.59 -0.45; H 2.67 -0.15 -0.10; H 2.17 1.56 0.01; H 2.07 0.70 -1.54; C -0.56 1.25 -1.54; H -0.14 0.90 -2.49; H -1.66 1.31 -1.65; H -0.19 2.27 -1.37; C -2.13 -1.98 3.35; H -3.03 -2.61 3.42; C -2.34 -0.66 3.31; H -3.39 -0.33 3.36; C -1.38 0.50 3.21; H -1.62 1.18 4.04; H -1.63 1.05 2.29; C 0.13 0.26 3.24; H 0.40 -0.30 4.15; H 0.58 1.25 3.37; C 0.84 -0.38 2.06; H 1.83 0.08 1.90; C 0.70 -1.62 1.46; H 1.56 -1.94 0.86; C -0.21 -2.78 1.85; H 0.43 -3.68 1.79; H -1.00 -2.95 1.11; C -0.83 -2.73 3.26; H -0.08 -2.34 3.97; H -1.02 -3.77 3.57; N -2.02 -0.52 0.20; H -2.41 -1.23 0.82; H -2.73 -0.12 -0.40; N -1.04 -1.61 -1.15; H -1.49 -2.44 -0.77; H -1.62 -1.27 -1.91"}]}], "rates": {"°C": [100, 200, 300, 400], "log10_rate_constant_cm3_per_molecule_and_s": {"ωB97M-V": [-52.4, -44.3, -39.0, -35.2], "PW6B95-D3(BJ)": [-50.9, -43.1, -38.0, -34.3], "PBE0-D3(BJ)": [-51.4, -43.5, -38.3, -34.6], "r²SCAN-D4": [-46.5, -39.6, -35.1, -31.9], "range": [5.9, 4.7, 3.9, 3.3]}, "ωB97M-V_log10_chance_per_collision": [-43.0, -35.0, -29.7, -25.9], "ωB97M-V_limited_at_300_°C_by": "a saddle", "ωB97M-V_tunnelling_factor_at_the_highest_saddle": [1.7, 1.4, 1.2, 1.2]}, "doubts": ["A single product has to lose its energy in collisions, so at a reactor's low pressure the rate can be far lower, or the product may fall apart in another way.", "Some of these results are doubtful; see the notes after them."], "notes_on_the_results": {"doubts": ["The singlet saddle mixes spins (⟨S²⟩ is 0.22 in ωB97M-V, for 0), so one determinant describes it poorly, and nothing was projected out.", "The product's values are for its lowest isomer, whose new ligands are 174° apart. The path may end in a higher isomer that has them side by side, and no way between the two was sought."]}, "run_times": ["search over shapes, conformers and spins, with the learned potential OrbMol-v2, 2 runs (29 to 35 atoms): 180 to 338 s each on 16 vCPUs (AMD EPYC).", "ωB97X-D3(BJ) relaxations and vibrations, and single points in four functionals, in PySCF (29 atoms): 2,460 s on 8 vCPUs (AMD EPYC).", "search over shapes, conformers and spins, with the learned potential OrbMol-v2 (6 atoms): 16 s on 4 vCPUs (AMD EPYC).", "ωB97X-D3(BJ) relaxations and vibrations, and single points in four functionals, in PySCF (6 atoms): 35 s on 4 vCPUs (AMD EPYC).", "ωB97X-D3(BJ) relaxations and vibrations, and single points in four functionals, in PySCF (35 atoms): 6,257 s on 16 vCPUs (AMD EPYC).", "search for a reaction's path, with the learned potential OrbMol-v2, 2 runs (35 atoms): 3,367 to 6,346 s each on 16 vCPUs (AMD EPYC).", "ωB97X-D3(BJ) saddle search and vibrations, and single points in four functionals, in PySCF (35 atoms): 8,198 s on 16 vCPUs (AMD EPYC)."]}